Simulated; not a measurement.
{"material": "P-3m1 Tm₂O₂S(0001) on R-3m RbLaS₂(0001)", "family": "junctions of semiconductors and insulators", "design": {"substrate": "RbLaS2", "film": "Tm2O2S", "fit": 1}, "method": "One abrupt interface between two stoichiometric slabs in vacuum, at 0 K, with the film strained to the substrate. Indices are on the axes of each space group's standard setting. Each crystal was relaxed beforehand in r²SCAN+rVV10 in VASP. The learned potential PET-MAD ranked its faces and endings, and with D3 chose the arrangement, and but for magnetic metals and some other magnets set the film's thinning and inner displacements and each slab's far face, which DFT holds as they are. r²SCAN+rVV10 in our DFT code (PAW, 480 eV, dipole correction) relaxed up to 6 Å on each side of the interface, and the same atoms of each slab alone, for up to three pairs of endings. The values are those of the pair with the highest work of separation less the cost of its two cuts, which is the potential's less what the bare slabs gain in DFT. Band edges are those of the unstrained bulk crystals in HSE06, plus any spin–orbit shift from r²SCAN in VASP, lined up by the atoms' potentials in each slab's middle, and followed to the interface along any field there.", "check_against_measurements": {"summary": "The valence offsets were compared with published measurements on 103 pairs, whatever face was measured, and the conduction offsets on 40, many of them derived from measured gaps. They were 0.91 and 0.93 eV off (root mean square). Half of the valence offsets were within 0.38 eV, but 19 missed by over 1 eV, and the worst by 3.9 eV. Sorted afterwards, those with a face that is said to be made neutral by a partly filled plane, or with a warning of a field, did no better than predicting no change, and those with a gap of over 6 eV were about 1.2 eV off. The work and the dipole are unchecked. About a fifth of the library was added after this comparison: most of its magnets, ordered alloys and semimetals, every crystal of over 24 atoms, and those with Pr, Nd or a noble gas.", "properties": {"valence offset": {"bar": "missed, with a mean error in a change of 0.92 eV, against a bar of 0.35 and 1.76 for predicting no change", "least_change_taken_as_resolved": "0.95 eV"}, "conduction offset": {"bar": "missed, with a mean error in a change of 0.70 eV, against a bar of 0.35 and 1.42 for predicting no change", "least_change_taken_as_resolved": "0.95 eV"}}}, "known_limit": "Where our DFT code holds a lanthanide's 4f shell in the core, it uses pslibrary's PAW files with an added f projector. That projector was set by agreement with VASP, so a repeat in VASP isn't wholly independent. Our DFT code often warns that a k-mesh, which is shifted off Γ, lacks the crystal's symmetry. For 107 bulk crystals with that warning, the HSE06 gaps were within 0.1 eV of VASP's. Its effect on the slabs is untested.", "warnings": ["The 4f electrons of Tm are held in the core, as for a trivalent atom, by pslibrary's PAW files with an added f projector that was set by agreement with VASP.", "Nothing tests how far the two crystals would react in time, or whether this interface could be grown. Other faces, endings or oxygen contents can give very different values."], "caution": "Some of these results are doubtful; see the notes after them.", "substrate": {"formula": "RbLaS2", "space_group": "R-3m", "lattice_lengths_A": [4.295, 4.295, 22.82], "face": "(0001)", "cells_in_the_ending": 2, "outer_planes_before_relaxing": "Rb, S₂ at 2.3 Å", "on_the_relaxed_bare_face": "each element's outermost atom lies at a depth of 0.0 Å for Rb, 1.9 Å for S and 3.4 Å for La", "hse06_gap_eV": 3.43, "r2scan_rvv10_gap_without_spin_orbit_coupling_eV": 2.92, "spin_orbit_coupling_included": true, "bare_ionisation_energy_eV": 2.78, "bare_electron_affinity_eV": -0.64}, "film": {"formula": "Tm2O2S", "space_group": "P-3m1", "lattice_lengths_A": [3.705, 3.705, 6.474], "face": "(0001)", "cells_in_the_ending": 1, "outer_planes_before_relaxing": "O, Tm at 0.6 Å, S at 2.4 Å", "on_the_relaxed_bare_face": "each element's outermost atom lies at a depth of 0.0 Å for O, 0.6 Å for Tm and 2.4 Å for S", "note": "The lattice lengths are the unstrained crystal's, and the bare levels the strained film's.", "hse06_gap_eV": 4.13, "r2scan_rvv10_gap_without_spin_orbit_coupling_eV": 3.45, "spin_orbit_coupling_included": true, "bare_ionisation_energy_eV": 5.88, "bare_electron_affinity_eV": 1.75}, "fit": "8 cells of Tm₂O₂S(0001) on 6 of RbLaS₂(0001), with [11-20] along [1-100], in 95.9 Å² and 192 atoms; the film is strained by +0.4% and +0.4% in the plane and −0.2% along its normal", "values": {"valence_offset_eV": -2.84, "conduction_offset_eV": -2.14, "work_of_separation_J_per_m2": 0.17, "shortest_distance_across_A": 3.13, "interface_dipole_eV": 0.26, "alignment": "staggered (type II), with the lower conduction edge in Tm₂O₂S and the higher valence edge in RbLaS₂"}, "standard_errors": {}, "definitions": {"valence_offset_eV": "The film's valence edge less the substrate's.", "conduction_offset_eV": "The film's conduction edge less the substrate's.", "work_of_separation_J_per_m2": "The energy to part the interface into two relaxed slabs, with the film still strained.", "shortest_distance_across_A": "The shortest distance between an atom of the substrate and one of the film.", "interface_dipole_eV": "How far joining raises the film's levels against the substrate's, from where a common vacuum level puts them."}, "search": ["the learned potential PET-MAD, with D3's dispersion, relaxed 32 placings, and has a work of separation of 0.32 J/m² for this one", "RbLaS₂(0001) is made neutral by a partly filled outer plane, and ends, before relaxing and in 2 cells of its face, in Rb, S₂ at 2.3 Å", "Tm₂O₂S ends, before relaxing and in one cell of its face, in O, Tm at 0.6 Å, S at 2.4 Å", "the potential has no spin, and was given Y in place of Tm"], "other_endings": [], "bonding": "shortest distance across 3.13 Å (O–Rb, the film's atom first); contacts within 1.17 times their covalent radii and 0.7 Å of both atoms' shortest: O–Rb 3.1 per nm² at 3.13–3.30 Å, Tm–Rb 2.1 per nm² at 3.76–3.77 Å", "structure": {"cell_A": [[-6.443, -3.72, 0.0], [6.443, -11.159, 0.0], [0.0, 0.0, 57.6]], "symbols": "Rb S S La La S S Rb Rb S S La La S S Rb Rb S S La La S S Rb Rb S S La La S S Rb Rb S S La La S S Rb Rb S S La La S S Rb Rb S S La La S S Rb Rb S S La La S S Rb Rb S S La La S S Rb O Tm S Tm O O Tm S Tm O O Tm S Tm O O Tm S Tm O O Tm S Tm O O Tm S Tm O O Tm S Tm O O Tm S Tm O O Tm S Tm O O Tm S Tm O O Tm S Tm O O Tm S Tm O O Tm S Tm O O Tm S Tm O O Tm S Tm O O Tm S Tm O O Tm S Tm O O Tm S Tm O O Tm S Tm O O Tm S Tm O O Tm S Tm O O Tm S Tm O O Tm S Tm O O Tm S Tm O", "substrate_atoms": 72, "positions_from_the_learned_potential_A": [[-0.04, -7.46, 7.18], [-2.13, -8.67, 9.19], [2.11, -8.7, 9.13], [2.16, -6.19, 10.63], [-0.02, -9.93, 10.72], [0.02, -7.42, 12.21], [2.12, -3.73, 12.2], [2.15, -8.68, 14.44], [-2.15, -8.68, 14.44], [-0.0, -9.92, 16.72], [2.15, -6.2, 16.72], [-4.3, -7.44, 18.25], [-0.0, -7.44, 18.25], [0.0, -4.96, 19.77], [-2.15, -8.68, 19.77], [2.15, -6.2, 22.05], [-0.0, -9.92, 22.05], [-0.03, -7.45, 24.22], [-4.28, -7.42, 24.24], [-2.17, -8.68, 25.84], [2.16, -8.67, 25.73], [2.11, -6.21, 27.21], [-2.11, -6.18, 27.31], [0.09, -7.38, 29.33], [-2.18, -3.74, 7.18], [-4.28, -4.95, 9.19], [-0.04, -4.98, 9.13], [0.01, -2.47, 10.63], [-2.17, -6.21, 10.72], [-2.13, -3.7, 12.21], [6.41, -11.17, 12.2], [-0.0, -4.96, 14.44], [-4.3, -4.96, 14.44], [-2.15, -6.2, 16.72], [-0.0, -2.48, 16.72], [-6.44, -3.72, 18.25], [-2.15, -3.72, 18.25], [-2.15, -1.24, 19.77], [-4.3, -4.96, 19.77], [-0.0, -2.48, 22.05], [-2.15, -6.2, 22.05], [-2.18, -3.73, 24.22], [0.02, -14.86, 24.24], [-4.32, -4.97, 25.85], [0.01, -4.95, 25.73], [-0.04, -2.5, 27.22], [2.17, -13.61, 27.31], [-2.08, -3.68, 29.31], [2.11, -11.18, 7.18], [0.02, -12.39, 9.19], [4.26, -12.42, 9.13], [4.31, -9.91, 10.63], [2.12, -13.65, 10.72], [2.17, -11.14, 12.21], [4.27, -7.45, 12.2], [-2.15, -1.24, 14.44], [-0.0, -12.4, 14.44], [-4.3, -2.48, 16.72], [4.3, -9.92, 16.72], [-2.15, -11.16, 18.25], [2.15, -11.16, 18.25], [2.15, -8.68, 19.77], [0.0, -12.4, 19.77], [4.3, -9.92, 22.05], [-4.3, -2.48, 22.05], [2.12, -11.17, 24.22], [-2.13, -11.14, 24.24], [-0.03, -12.4, 25.85], [4.3, -12.39, 25.74], [4.26, -9.93, 27.22], [0.03, -9.88, 27.3], [2.18, -11.1, 29.31], [-3.47, -6.68, 50.42], [1.9, -4.82, 49.81], [-2.4, -8.54, 47.91], [-3.47, -6.68, 46.03], [1.9, -4.82, 45.41], [-3.47, -6.68, 43.74], [1.9, -4.82, 43.18], [-2.4, -8.54, 41.35], [-3.47, -6.68, 39.52], [1.9, -4.82, 38.95], [-3.47, -6.68, 37.19], [1.9, -4.82, 36.64], [-2.41, -8.54, 34.71], [-3.47, -6.68, 32.81], [1.89, -4.83, 32.18], [-3.47, -2.96, 50.42], [-4.55, -4.82, 49.81], [-2.4, -4.82, 47.91], [-3.47, -2.96, 46.03], [-4.55, -4.82, 45.41], [-3.47, -2.96, 43.74], [-4.55, -4.82, 43.18], [-2.4, -4.82, 41.35], [-3.47, -2.96, 39.52], [-4.55, -4.82, 38.95], [-3.47, -2.96, 37.19], [-4.55, -4.82, 36.64], [-2.4, -4.83, 34.71], [-3.49, -2.95, 32.9], [-4.53, -4.81, 32.18], [-0.25, -4.82, 50.42], [-1.33, -6.68, 49.81], [0.82, -6.68, 47.91], [-0.25, -4.82, 46.03], [-1.33, -6.68, 45.41], [-0.25, -4.82, 43.74], [-1.32, -6.68, 43.18], [0.82, -6.68, 41.35], [-0.25, -4.82, 39.52], [-1.33, -6.68, 38.95], [-0.25, -4.82, 37.19], [-1.33, -6.68, 36.65], [0.83, -6.68, 34.72], [-0.24, -4.82, 32.89], [-1.3, -6.68, 32.15], [-0.25, -1.1, 50.42], [-1.33, -2.96, 49.81], [0.82, -2.96, 47.91], [-0.25, -1.1, 46.03], [-1.33, -2.96, 45.41], [-0.25, -1.1, 43.74], [-1.32, -2.96, 43.18], [0.82, -2.96, 41.35], [-0.25, -1.1, 39.52], [-1.33, -2.96, 38.95], [-0.25, -1.1, 37.19], [-1.32, -2.96, 36.64], [0.83, -2.95, 34.7], [-0.25, -1.1, 32.82], [-1.35, -2.97, 32.15], [-0.25, -12.26, 50.42], [5.12, -10.4, 49.81], [0.82, -14.12, 47.91], [-0.25, -12.26, 46.03], [5.12, -10.4, 45.41], [-0.25, -12.26, 43.74], [5.12, -10.4, 43.18], [0.82, -14.12, 41.35], [-0.25, -12.26, 39.52], [5.12, -10.4, 38.95], [-0.25, -12.26, 37.19], [5.12, -10.4, 36.65], [0.81, -14.12, 34.71], [-0.26, -12.26, 32.83], [5.1, -10.4, 32.2], [-0.25, -8.54, 50.42], [-1.33, -10.4, 49.81], [0.82, -10.4, 47.91], [-0.25, -8.54, 46.03], [-1.33, -10.4, 45.41], [-0.25, -8.54, 43.74], [-1.32, -10.4, 43.18], [0.82, -10.4, 41.35], [-0.25, -8.54, 39.52], [-1.33, -10.4, 38.95], [-0.25, -8.54, 37.19], [-1.33, -10.4, 36.65], [0.82, -10.41, 34.73], [-0.25, -8.55, 32.91], [-1.31, -10.39, 32.2], [2.97, -10.4, 50.42], [1.9, -12.26, 49.81], [4.04, -12.26, 47.91], [2.97, -10.4, 46.03], [1.9, -12.26, 45.41], [2.97, -10.4, 43.74], [1.9, -12.26, 43.18], [4.04, -12.26, 41.35], [2.97, -10.4, 39.52], [1.9, -12.26, 38.95], [2.97, -10.4, 37.19], [1.9, -12.26, 36.65], [4.05, -12.26, 34.72], [2.98, -10.39, 32.91], [1.91, -12.24, 32.16], [2.97, -6.68, 50.42], [1.9, -8.54, 49.81], [4.04, -8.54, 47.91], [2.97, -6.68, 46.03], [1.9, -8.54, 45.41], [2.97, -6.68, 43.74], [1.9, -8.54, 43.18], [4.04, -8.54, 41.35], [2.97, -6.68, 39.52], [1.9, -8.54, 38.95], [2.97, -6.68, 37.19], [1.9, -8.54, 36.65], [4.05, -8.53, 34.71], [2.98, -6.68, 32.83], [1.87, -8.55, 32.17]], "relaxed_positions_A": [[-0.04, -7.46, 7.18], [-2.13, -8.67, 9.19], [2.11, -8.7, 9.13], [2.16, -6.19, 10.63], [-0.02, -9.93, 10.72], [0.02, -7.42, 12.21], [2.12, -3.73, 12.2], [2.15, -8.68, 14.44], [-2.15, -8.68, 14.44], [0.0, -9.92, 16.72], [2.15, -6.2, 16.72], [-4.3, -7.44, 18.25], [0.0, -7.44, 18.25], [0.0, -4.96, 19.77], [-2.15, -8.68, 19.77], [2.15, -6.2, 22.05], [0.0, -9.92, 22.05], [-0.03, -7.45, 24.32], [-4.27, -7.42, 24.33], [-2.17, -8.69, 25.9], [2.16, -8.67, 25.8], [2.12, -6.21, 27.34], [-2.12, -6.19, 27.41], [0.06, -7.4, 29.33], [-2.18, -3.74, 7.18], [-4.28, -4.95, 9.19], [-0.04, -4.98, 9.13], [0.01, -2.47, 10.63], [-2.17, -6.21, 10.72], [-2.13, -3.7, 12.21], [6.41, -11.17, 12.2], [0.0, -4.96, 14.44], [-4.3, -4.96, 14.44], [-2.15, -6.2, 16.72], [0.0, -2.48, 16.72], [-6.44, -3.72, 18.25], [-2.15, -3.72, 18.25], [-2.15, -1.24, 19.77], [-4.3, -4.96, 19.77], [0.0, -2.48, 22.05], [-2.15, -6.2, 22.05], [-2.18, -3.73, 24.32], [0.03, -14.86, 24.33], [-4.32, -4.97, 25.9], [0.02, -4.95, 25.81], [-0.03, -2.49, 27.35], [2.17, -13.62, 27.41], [-2.11, -3.7, 29.32], [2.11, -11.18, 7.18], [0.02, -12.39, 9.19], [4.26, -12.42, 9.13], [4.31, -9.91, 10.63], [2.12, -13.65, 10.72], [2.17, -11.14, 12.21], [4.27, -7.45, 12.2], [-2.15, -1.24, 14.44], [0.0, -12.4, 14.44], [-4.3, -2.48, 16.72], [4.3, -9.92, 16.72], [-2.15, -11.16, 18.25], [2.15, -11.16, 18.25], [2.15, -8.68, 19.77], [0.0, -12.4, 19.77], [4.3, -9.92, 22.05], [-4.3, -2.48, 22.05], [2.12, -11.17, 24.32], [-2.12, -11.14, 24.33], [-0.02, -12.41, 25.9], [4.31, -12.38, 25.81], [4.27, -9.93, 27.34], [0.03, -9.89, 27.41], [2.17, -11.13, 29.31], [-3.47, -6.68, 50.23], [1.9, -4.82, 49.61], [-2.4, -8.54, 47.72], [-3.47, -6.68, 45.83], [1.9, -4.82, 45.21], [-3.47, -6.68, 43.54], [1.9, -4.82, 42.98], [-2.4, -8.54, 41.15], [-3.47, -6.68, 39.32], [1.9, -4.82, 38.76], [-3.47, -6.68, 37.09], [1.9, -4.82, 36.53], [-2.41, -8.53, 34.69], [-3.47, -6.68, 32.82], [1.89, -4.83, 32.29], [-3.47, -2.96, 50.23], [-4.55, -4.82, 49.61], [-2.4, -4.82, 47.72], [-3.47, -2.96, 45.83], [-4.55, -4.82, 45.21], [-3.47, -2.96, 43.54], [-4.54, -4.82, 42.98], [-2.4, -4.82, 41.15], [-3.47, -2.96, 39.32], [-4.55, -4.82, 38.76], [-3.47, -2.96, 37.09], [-4.55, -4.82, 36.53], [-2.4, -4.83, 34.69], [-3.48, -2.95, 32.9], [-4.53, -4.81, 32.28], [-0.25, -4.82, 50.23], [-1.33, -6.68, 49.61], [0.82, -6.68, 47.72], [-0.25, -4.82, 45.83], [-1.32, -6.68, 45.21], [-0.25, -4.82, 43.54], [-1.32, -6.68, 42.98], [0.82, -6.68, 41.15], [-0.25, -4.82, 39.32], [-1.32, -6.68, 38.76], [-0.25, -4.82, 37.09], [-1.33, -6.68, 36.53], [0.83, -6.68, 34.7], [-0.24, -4.82, 32.89], [-1.3, -6.68, 32.26], [-0.25, -1.1, 50.23], [-1.33, -2.96, 49.61], [0.82, -2.96, 47.72], [-0.25, -1.1, 45.83], [-1.32, -2.96, 45.21], [-0.25, -1.1, 43.54], [-1.32, -2.96, 42.98], [0.82, -2.96, 41.15], [-0.25, -1.1, 39.32], [-1.32, -2.96, 38.76], [-0.25, -1.1, 37.09], [-1.32, -2.96, 36.53], [0.83, -2.95, 34.68], [-0.25, -1.1, 32.81], [-1.34, -2.97, 32.26], [-0.25, -12.26, 50.23], [5.12, -10.4, 49.61], [0.82, -14.12, 47.72], [-0.25, -12.26, 45.83], [5.12, -10.4, 45.21], [-0.25, -12.26, 43.54], [5.12, -10.4, 42.98], [0.82, -14.12, 41.15], [-0.25, -12.26, 39.32], [5.12, -10.4, 38.76], [-0.25, -12.26, 37.09], [5.12, -10.4, 36.53], [0.82, -14.12, 34.69], [-0.26, -12.26, 32.84], [5.1, -10.4, 32.3], [-0.25, -8.54, 50.23], [-1.33, -10.4, 49.61], [0.82, -10.4, 47.72], [-0.25, -8.54, 45.83], [-1.32, -10.4, 45.21], [-0.25, -8.54, 43.54], [-1.32, -10.4, 42.98], [0.82, -10.4, 41.15], [-0.25, -8.54, 39.32], [-1.32, -10.4, 38.76], [-0.25, -8.54, 37.09], [-1.33, -10.4, 36.53], [0.82, -10.41, 34.71], [-0.25, -8.55, 32.91], [-1.31, -10.39, 32.3], [2.97, -10.4, 50.23], [1.9, -12.26, 49.61], [4.04, -12.26, 47.72], [2.97, -10.4, 45.83], [1.9, -12.26, 45.21], [2.97, -10.4, 43.54], [1.9, -12.26, 42.98], [4.05, -12.26, 41.15], [2.97, -10.4, 39.32], [1.9, -12.26, 38.76], [2.97, -10.4, 37.09], [1.9, -12.26, 36.53], [4.05, -12.26, 34.7], [2.98, -10.39, 32.91], [1.91, -12.24, 32.27], [2.97, -6.68, 50.23], [1.9, -8.54, 49.61], [4.04, -8.54, 47.72], [2.97, -6.68, 45.83], [1.9, -8.54, 45.21], [2.97, -6.68, 43.54], [1.9, -8.54, 42.98], [4.05, -8.54, 41.15], [2.97, -6.68, 39.32], [1.9, -8.54, 38.76], [2.97, -6.68, 37.09], [1.9, -8.54, 36.53], [4.04, -8.53, 34.7], [2.97, -6.68, 32.82], [1.88, -8.55, 32.27]], "largest_force_eV_per_A": 0.025}, "notes_on_the_results": {"warnings": ["RbLaS₂'s bare levels, and so the dipole, are those of its partly filled plane, and may be far from a real surface's. So may the line-up, where the crystals hardly bond.", "The slab of Tm₂O₂S carries a field, by which its levels are put 0.16 eV higher at the interface than in its middle. The values are less sure for that."]}, "run_times": ["structure search with the learned potential PET-MAD and D3 (192 atoms): 171 s on 16 vCPUs (AMD EPYC).", "r²SCAN+rVV10 potentials and edges of a bulk crystal in our DFT code, 2 runs (4 to 5 atoms): 6 to 8 s each on 16 vCPUs (AMD EPYC, Intel Xeon).", "HSE06 band edges of a bulk crystal in our DFT code (4 atoms): 11 s on 16 vCPUs (AMD EPYC).", "HSE06 band edges of a bulk crystal in our DFT code (5 atoms): 21 s on 16 vCPUs (AMD EPYC).", "r²SCAN+rVV10 relaxation of a slab in our DFT code, 3 runs (72 to 192 atoms): 92 to 591 s each on 16 vCPUs (Intel Xeon).", "r²SCAN+rVV10 single point of a slab in our DFT code, 3 runs (72 to 192 atoms): 132 to 349 s each on 16 vCPUs (Intel Xeon)."]}